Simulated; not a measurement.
{"material": "F-43m ZnTe(110) on I-42d CuAlSe₂(101)", "family": "junctions of semiconductors and insulators", "design": {"substrate": "CuAlSe2", "film": "ZnTe", "fit": 1}, "method": "One abrupt interface between two stoichiometric slabs in vacuum, at 0 K, with the film strained to the substrate. Indices are on the axes of each space group's standard setting. Each crystal was relaxed beforehand in r²SCAN+rVV10 in VASP. The learned potential PET-MAD ranked its faces and endings, and with D3 chose the arrangement, and but for magnetic metals and some other magnets set the film's thinning and inner displacements and each slab's far face, which DFT holds as they are. r²SCAN+rVV10 in our DFT code (PAW, 480 eV, dipole correction) relaxed up to 6 Å on each side of the interface, and the same atoms of each slab alone, for up to three pairs of endings. The values are those of the pair with the highest work of separation less the cost of its two cuts, which is the potential's less what the bare slabs gain in DFT. Band edges are those of the unstrained bulk crystals in HSE06, plus any spin–orbit shift from r²SCAN in VASP, lined up by the atoms' potentials in each slab's middle, and followed to the interface along any field there.", "check_against_measurements": {"summary": "The valence offsets were compared with published measurements on 103 pairs, whatever face was measured, and the conduction offsets on 40, many of them derived from measured gaps. They were 0.91 and 0.93 eV off (root mean square). Half of the valence offsets were within 0.38 eV, but 19 missed by over 1 eV, and the worst by 3.9 eV. Sorted afterwards, those with a face that is said to be made neutral by a partly filled plane, or with a warning of a field, did no better than predicting no change, and those with a gap of over 6 eV were about 1.2 eV off. The work and the dipole are unchecked. About a fifth of the library was added after this comparison: most of its magnets, ordered alloys and semimetals, every crystal of over 24 atoms, and those with Pr, Nd or a noble gas.", "properties": {"valence offset": {"bar": "missed, with a mean error in a change of 0.92 eV, against a bar of 0.35 and 1.76 for predicting no change", "least_change_taken_as_resolved": "0.95 eV"}, "conduction offset": {"bar": "missed, with a mean error in a change of 0.70 eV, against a bar of 0.35 and 1.42 for predicting no change", "least_change_taken_as_resolved": "0.95 eV"}}}, "known_limit": "Our DFT code often warns that a k-mesh, which is shifted off Γ, lacks the crystal's symmetry. For 107 bulk crystals with that warning, the HSE06 gaps were within 0.1 eV of VASP's. Its effect on the slabs is untested.", "warnings": ["Nothing tests how far the two crystals would react in time, or whether this interface could be grown. Other faces, endings or oxygen contents can give very different values."], "substrate": {"formula": "CuAlSe2", "space_group": "I-42d", "lattice_lengths_A": [5.575, 5.575, 11.013], "face": "(101)", "cells_in_the_ending": 1, "outer_planes_before_relaxing": "Cu, Se at 0.6 Å, Cu at 1.2 Å, Se at 1.9 Å", "on_the_relaxed_bare_face": "each element's outermost atom lies at a depth of 0.0 Å for Se, 0.7 Å for Cu and 2.1 Å for Al", "hse06_gap_eV": 2.31, "r2scan_rvv10_gap_without_spin_orbit_coupling_eV": 1.52, "spin_orbit_coupling_included": true, "bare_ionisation_energy_eV": 5.85, "bare_electron_affinity_eV": 3.54}, "film": {"formula": "ZnTe", "space_group": "F-43m", "lattice_lengths_A": [6.085, 6.085, 6.085], "face": "(110)", "cells_in_the_ending": 1, "outer_planes_before_relaxing": "ZnTe, ZnTe at 2.2 Å", "on_the_relaxed_bare_face": "each element's outermost atom lies at a depth of 0.0 Å for Te and 0.8 Å for Zn", "note": "The lattice lengths are the unstrained crystal's, and the bare levels the strained film's.", "hse06_gap_eV": 2.03, "r2scan_rvv10_gap_without_spin_orbit_coupling_eV": 1.83, "spin_orbit_coupling_included": true, "bare_ionisation_energy_eV": 5.37, "bare_electron_affinity_eV": 3.33}, "fit": "4 cells of ZnTe(110) on 3 of CuAlSe₂(101), with [1-11] along [1-3-1], in 103.2 Å² and 192 atoms; the film is strained by +1.4% and −2.8% in the plane and +0.1% along its normal", "values": {"valence_offset_eV": 0.33, "conduction_offset_eV": 0.05, "work_of_separation_J_per_m2": 0.49, "shortest_distance_across_A": 2.45, "interface_dipole_eV": -0.15, "alignment": "between types I and II, as the two conduction edges are nearly level"}, "standard_errors": {"work_of_separation_J_per_m2": 0.01, "valence_offset_eV": 0.13, "conduction_offset_eV": 0.13, "interface_dipole_eV": 0.23, "shortest_distance_across_A": 0.02}, "definitions": {"valence_offset_eV": "The film's valence edge less the substrate's.", "conduction_offset_eV": "The film's conduction edge less the substrate's.", "work_of_separation_J_per_m2": "The energy to part the interface into two relaxed slabs, with the film still strained.", "shortest_distance_across_A": "The shortest distance between an atom of the substrate and one of the film.", "interface_dipole_eV": "How far joining raises the film's levels against the substrate's, from where a common vacuum level puts them.", "standard_errors": "Rough allowances for tied endings, a field in a slab, charge in r²SCAN's bands or a semimetal's gap on the k-mesh. They aren't statistical, and leave out the method's own error."}, "search": ["the learned potential PET-MAD, with D3's dispersion, relaxed 32 placings of 2 pairs of endings, and has a work of separation of 0.51 J/m² for this one", "CuAlSe₂ ends, before relaxing and in one cell of its face, in Cu, Se at 0.6 Å, Cu at 1.2 Å, Se at 1.9 Å", "ZnTe ends, before relaxing and in one cell of its face, in ZnTe, ZnTe at 2.2 Å"], "other_endings": ["in the same DFT with CuAlSe₂ ending in Se, Al at 0.6 Å, Se at 1.2 Å, Al at 1.9 Å, which ranks 0.03 J/m² behind: valence offset +0.07 eV, conduction offset −0.20 eV, dipole −0.62 eV and work of separation 0.46 J/m², with a bare ionisation energy of 6.06 eV for CuAlSe₂ and Zn–Se nearest across (its joined cell's furthest atom, of Zn, moved 0.53 Å)", "another pair of endings ties with the first, in this ranking or in the potential's alone, so its values could have come first"], "bonding": "shortest distance across 2.45 Å (Zn–Se, the film's atom first); contacts within 1.17 times their covalent radii and 0.7 Å of both atoms' shortest: Zn–Se 2.9 per nm² at 2.45–2.72 Å, Te–Cu 4.8 per nm² at 2.48–2.96 Å", "structure": {"cell_A": [[8.363, 6.172, 0.0], [-8.363, 6.172, 0.0], [0.0, 0.0, 57.6]], "symbols": "Se Al Se Al Se Cu Se Cu Se Al Se Al Se Cu Se Cu Se Al Se Al Se Cu Se Cu Se Al Se Al Se Cu Se Cu Se Al Se Al Se Cu Se Cu Se Al Se Al Se Cu Se Cu Se Al Se Al Se Cu Se Cu Se Al Se Al Se Cu Se Cu Se Al Se Al Se Cu Se Cu Se Al Se Al Se Cu Se Cu Se Al Se Al Se Cu Se Cu Se Al Se Al Se Cu Se Cu Se Al Se Al Se Cu Se Cu Se Al Se Al Se Cu Se Cu Se Al Se Al Se Cu Se Cu Zn Te Zn Te Zn Te Zn Te Zn Te Zn Te Zn Te Zn Te Zn Te Zn Te Zn Te Zn Te Zn Te Zn Te Zn Te Zn Te Zn Te Zn Te Zn Te Zn Te Zn Te Zn Te Zn Te Zn Te Zn Te Zn Te Zn Te Zn Te Zn Te Zn Te Zn Te Zn Te Zn Te Zn Te Zn Te Zn Te", "substrate_atoms": 120, "positions_from_the_learned_potential_A": [[-6.95, 5.33, 7.28], [-0.45, 7.01, 8.52], [-1.44, 9.1, 8.24], [0.01, 10.82, 9.02], [1.49, 6.59, 9.78], [2.96, 8.47, 10.22], [1.38, 10.24, 10.93], [-5.62, 5.96, 11.51], [-1.38, 7.85, 12.2], [-0.0, 9.7, 12.8], [-4.17, 5.39, 13.42], [2.79, 7.25, 14.04], [1.39, 9.1, 14.66], [-5.58, 4.79, 15.29], [-1.41, 6.65, 15.91], [-0.0, 8.5, 16.53], [-4.18, 4.2, 17.16], [-0.0, 12.22, 17.78], [1.41, 7.91, 18.4], [2.79, 9.76, 19.02], [-6.97, 5.44, 19.63], [-0.0, 7.31, 20.26], [-1.41, 9.16, 20.88], [-0.0, 11.02, 21.51], [1.39, 6.71, 22.14], [2.79, 8.57, 22.75], [1.41, 10.42, 23.37], [-5.58, 6.11, 23.99], [-1.39, 7.96, 24.6], [-0.0, 9.83, 25.24], [-4.19, 5.51, 25.86], [2.87, 7.31, 26.54], [1.44, 9.19, 27.07], [-5.54, 4.86, 27.72], [-1.39, 6.76, 28.32], [0.03, 8.62, 28.92], [-4.1, 4.28, 29.55], [-2.63, 6.09, 30.26], [1.2, 8.06, 30.88], [2.52, 9.95, 31.02], [4.2, 5.33, 7.28], [-6.02, 7.01, 8.52], [1.35, 2.93, 8.24], [2.8, 4.65, 9.02], [-4.08, 6.59, 9.78], [-2.61, 8.47, 10.22], [4.17, 4.07, 10.93], [5.53, 5.96, 11.51], [1.4, 1.68, 12.2], [2.79, 3.53, 12.8], [6.98, 5.39, 13.42], [-2.79, 7.25, 14.04], [-4.18, 9.1, 14.66], [5.58, 4.79, 15.29], [-6.98, 6.65, 15.91], [2.79, 2.33, 16.53], [-1.39, 10.37, 17.16], [2.79, 6.05, 17.78], [-4.17, 7.91, 18.4], [-2.79, 9.76, 19.02], [4.18, 5.44, 19.63], [-5.58, 7.31, 20.26], [1.38, 2.99, 20.88], [2.79, 4.85, 21.51], [-4.18, 6.71, 22.14], [-2.79, 8.57, 22.75], [4.19, 4.25, 23.37], [5.58, 6.11, 23.99], [1.39, 1.79, 24.6], [2.79, 3.65, 25.24], [6.96, 5.51, 25.86], [-2.81, 7.38, 26.48], [4.15, 3.06, 27.13], [5.55, 4.91, 27.69], [-6.85, 6.77, 28.36], [2.82, 2.48, 29.05], [-1.24, 10.6, 29.4], [-0.32, 0.43, 29.81], [-4.03, 8.11, 30.79], [-2.67, 9.92, 31.12], [-1.38, 5.33, 7.28], [5.13, 7.01, 8.52], [4.14, 9.1, 8.24], [-2.78, 4.65, 9.02], [7.07, 6.59, 9.78], [0.18, 2.3, 10.22], [-1.41, 4.07, 10.93], [-0.04, 5.96, 11.51], [4.19, 7.85, 12.2], [-2.79, 3.53, 12.8], [1.41, 5.39, 13.42], [-0.0, 1.07, 14.04], [-1.39, 2.93, 14.66], [-0.0, 4.79, 15.29], [4.17, 6.65, 15.91], [-2.79, 2.33, 16.53], [1.39, 4.2, 17.16], [-2.79, 6.05, 17.78], [-1.38, 1.73, 18.4], [-0.0, 3.59, 19.02], [-1.39, 5.44, 19.63], [5.58, 7.31, 20.26], [4.17, 9.16, 20.88], [-2.79, 4.85, 21.51], [6.97, 6.71, 22.14], [-0.0, 2.39, 22.75], [-1.38, 4.25, 23.37], [-0.0, 6.11, 23.99], [4.18, 7.96, 24.6], [-2.79, 3.65, 25.24], [1.38, 5.51, 25.86], [0.04, 1.17, 26.53], [-1.42, 3.0, 27.09], [-0.04, 4.88, 27.66], [4.19, 6.72, 28.47], [-2.69, 2.37, 29.05], [1.25, 4.27, 29.56], [2.5, 6.23, 30.09], [-1.54, 1.94, 31.08], [-0.81, 4.2, 30.88], [4.35, 6.51, 49.57], [-6.1, 5.25, 50.32], [2.26, 10.09, 48.06], [4.35, 8.51, 47.94], [-4.01, 6.98, 45.79], [-6.1, 5.4, 45.85], [2.26, 10.08, 43.67], [4.36, 8.51, 43.67], [4.36, 6.99, 41.52], [-6.1, 5.42, 41.52], [2.26, 10.08, 39.36], [4.36, 8.51, 39.36], [4.34, 7.03, 37.2], [-6.13, 5.44, 37.24], [2.19, 10.17, 35.06], [4.35, 8.65, 35.07], [4.32, 6.64, 33.5], [-6.21, 5.42, 32.85], [0.17, 0.34, 49.57], [-1.92, 5.25, 50.32], [-1.92, 3.92, 48.06], [0.17, 2.34, 47.94], [0.18, 6.98, 45.79], [-1.92, 5.4, 45.85], [-1.92, 3.91, 43.67], [0.17, 2.33, 43.67], [0.17, 0.82, 41.52], [-1.92, 5.42, 41.52], [-1.92, 3.91, 39.36], [0.17, 2.33, 39.36], [0.15, 0.86, 37.18], [-1.9, 5.4, 37.18], [-1.87, 3.98, 34.95], [0.14, 2.32, 34.96], [-0.06, 0.62, 32.96], [-1.84, 5.59, 32.78], [0.17, 6.51, 49.57], [6.44, 5.25, 50.32], [-1.92, 10.09, 48.06], [0.17, 8.51, 47.94], [0.18, 0.8, 45.79], [6.45, 5.4, 45.85], [-1.92, 10.08, 43.67], [0.17, 8.51, 43.67], [0.17, 6.99, 41.52], [6.45, 5.42, 41.52], [-1.92, 10.08, 39.36], [0.17, 8.51, 39.36], [0.21, 6.96, 37.25], [6.43, 5.45, 37.25], [-1.92, 9.93, 35.27], [0.22, 8.49, 35.12], [0.35, 6.99, 32.99], [6.34, 5.13, 33.1], [-4.01, 6.51, 49.57], [2.26, 5.25, 50.32], [2.26, 3.92, 48.06], [-4.01, 8.51, 47.94], [4.36, 6.98, 45.79], [2.27, 5.4, 45.85], [2.26, 3.91, 43.67], [-4.01, 8.51, 43.67], [-4.01, 6.99, 41.52], [2.27, 5.42, 41.52], [2.26, 3.91, 39.36], [-4.01, 8.51, 39.36], [-4.01, 6.94, 37.26], [2.29, 5.39, 37.19], [2.28, 3.86, 35.04], [-4.03, 8.42, 35.12], [-4.16, 6.97, 32.96], [2.31, 5.28, 32.84]], "relaxed_positions_A": [[-6.95, 5.33, 7.28], [-0.45, 7.01, 8.52], [-1.44, 9.1, 8.24], [0.01, 10.82, 9.02], [1.49, 6.59, 9.78], [2.96, 8.47, 10.22], [1.38, 10.24, 10.93], [-5.62, 5.96, 11.51], [-1.38, 7.85, 12.2], [0.0, 9.7, 12.8], [-4.17, 5.39, 13.42], [2.79, 7.25, 14.04], [1.39, 9.1, 14.66], [-5.58, 4.79, 15.29], [-1.41, 6.65, 15.91], [0.0, 8.5, 16.53], [-4.18, 4.2, 17.16], [0.0, 12.22, 17.78], [1.41, 7.91, 18.4], [2.79, 9.76, 19.02], [-6.97, 5.44, 19.63], [0.0, 7.31, 20.26], [-1.41, 9.16, 20.88], [0.0, 11.02, 21.51], [1.39, 6.71, 22.14], [2.79, 8.57, 22.75], [1.41, 10.42, 23.37], [-5.58, 6.11, 23.99], [-1.39, 7.96, 24.6], [0.0, 9.83, 25.24], [-4.19, 5.51, 25.86], [2.85, 7.32, 26.53], [1.43, 9.2, 27.07], [-5.54, 4.86, 27.72], [-1.38, 6.76, 28.32], [0.03, 8.61, 28.93], [-4.11, 4.28, 29.56], [-2.63, 6.08, 30.24], [1.22, 8.05, 30.89], [2.5, 9.97, 31.04], [4.2, 5.33, 7.28], [-6.02, 7.01, 8.52], [1.35, 2.93, 8.24], [2.8, 4.65, 9.02], [-4.08, 6.59, 9.78], [-2.61, 8.47, 10.22], [4.17, 4.07, 10.93], [5.53, 5.96, 11.51], [1.4, 1.68, 12.2], [2.79, 3.53, 12.8], [6.98, 5.39, 13.42], [-2.79, 7.25, 14.04], [-4.18, 9.1, 14.66], [5.58, 4.79, 15.29], [-6.98, 6.65, 15.91], [2.79, 2.33, 16.53], [-1.39, 10.37, 17.16], [2.79, 6.05, 17.78], [-4.17, 7.91, 18.4], [-2.79, 9.76, 19.02], [4.18, 5.44, 19.63], [-5.58, 7.31, 20.26], [1.38, 2.99, 20.88], [2.79, 4.85, 21.51], [-4.18, 6.71, 22.14], [-2.79, 8.57, 22.75], [4.19, 4.25, 23.37], [5.58, 6.11, 23.99], [1.39, 1.79, 24.6], [2.79, 3.65, 25.24], [6.96, 5.51, 25.86], [-2.81, 7.39, 26.48], [4.15, 3.07, 27.13], [5.55, 4.91, 27.69], [-6.86, 6.78, 28.37], [2.82, 2.49, 29.06], [-1.25, 10.58, 29.42], [-0.27, 0.39, 29.88], [-4.02, 8.09, 30.79], [-2.67, 9.92, 31.16], [-1.38, 5.33, 7.28], [5.13, 7.01, 8.52], [4.14, 9.1, 8.24], [-2.78, 4.65, 9.02], [7.07, 6.59, 9.78], [0.18, 2.3, 10.22], [-1.41, 4.07, 10.93], [-0.04, 5.96, 11.51], [4.19, 7.85, 12.2], [-2.79, 3.53, 12.8], [1.41, 5.39, 13.42], [0.0, 1.07, 14.04], [-1.39, 2.93, 14.66], [0.0, 4.79, 15.29], [4.17, 6.65, 15.91], [-2.79, 2.33, 16.53], [1.39, 4.2, 17.16], [-2.79, 6.05, 17.78], [-1.38, 1.73, 18.4], [0.0, 3.59, 19.02], [-1.39, 5.44, 19.63], [5.58, 7.31, 20.26], [4.17, 9.16, 20.88], [-2.79, 4.85, 21.51], [6.97, 6.71, 22.14], [0.0, 2.39, 22.75], [-1.38, 4.25, 23.37], [0.0, 6.11, 23.99], [4.18, 7.96, 24.6], [-2.79, 3.65, 25.24], [1.38, 5.51, 25.86], [0.04, 1.17, 26.52], [-1.42, 3.0, 27.09], [-0.04, 4.87, 27.66], [4.19, 6.73, 28.45], [-2.69, 2.38, 29.04], [1.25, 4.27, 29.57], [2.51, 6.24, 30.07], [-1.54, 1.94, 31.08], [-0.82, 4.19, 30.89], [4.34, 6.51, 49.59], [-6.11, 5.25, 50.34], [2.26, 10.09, 48.08], [4.35, 8.5, 47.96], [-4.01, 6.97, 45.81], [-6.11, 5.39, 45.87], [2.26, 10.08, 43.69], [4.35, 8.5, 43.69], [4.35, 6.99, 41.54], [-6.11, 5.42, 41.54], [2.26, 10.08, 39.38], [4.35, 8.5, 39.38], [4.33, 7.04, 37.2], [-6.14, 5.43, 37.25], [2.18, 10.17, 35.06], [4.34, 8.65, 35.07], [4.31, 6.62, 33.51], [-6.22, 5.44, 32.87], [0.16, 0.34, 49.59], [-1.93, 5.25, 50.34], [-1.93, 3.92, 48.08], [0.16, 2.33, 47.96], [0.17, 6.97, 45.81], [-1.92, 5.39, 45.87], [-1.92, 3.9, 43.69], [0.17, 2.33, 43.69], [0.17, 0.82, 41.54], [-1.92, 5.42, 41.54], [-1.92, 3.9, 39.38], [0.17, 2.33, 39.38], [0.15, 0.86, 37.19], [-1.9, 5.39, 37.19], [-1.87, 3.99, 34.92], [0.14, 2.32, 34.97], [-0.07, 0.63, 32.95], [-1.86, 5.6, 32.77], [0.16, 6.51, 49.59], [6.43, 5.25, 50.34], [-1.93, 10.09, 48.08], [0.16, 8.5, 47.96], [0.17, 0.8, 45.81], [6.44, 5.39, 45.87], [-1.92, 10.08, 43.69], [0.17, 8.5, 43.69], [0.17, 6.99, 41.54], [6.44, 5.42, 41.54], [-1.92, 10.08, 39.38], [0.17, 8.5, 39.38], [0.19, 6.95, 37.26], [6.43, 5.45, 37.28], [-1.93, 9.93, 35.29], [0.21, 8.48, 35.13], [0.34, 6.98, 32.99], [6.34, 5.13, 33.12], [-4.02, 6.51, 49.59], [2.25, 5.25, 50.34], [2.26, 3.92, 48.08], [-4.02, 8.5, 47.96], [4.35, 6.97, 45.81], [2.26, 5.39, 45.87], [2.26, 3.9, 43.69], [-4.02, 8.5, 43.69], [-4.02, 6.99, 41.54], [2.26, 5.42, 41.54], [2.26, 3.9, 39.38], [-4.02, 8.5, 39.38], [-4.01, 6.93, 37.28], [2.28, 5.39, 37.22], [2.28, 3.88, 35.06], [-4.04, 8.43, 35.15], [-4.17, 6.99, 32.98], [2.3, 5.25, 32.85]], "largest_force_eV_per_A": 0.035}, "run_times": ["structure search with the learned potential PET-MAD and D3 (192 atoms): 509 s on 16 vCPUs (AMD EPYC).", "r²SCAN+rVV10 potentials and edges of a bulk crystal in our DFT code, 2 runs (2 to 8 atoms): 4 to 7 s each on 16 vCPUs (AMD EPYC).", "HSE06 band edges of a bulk crystal in our DFT code, 2 runs (2 to 8 atoms): 10 to 26 s each on 16 vCPUs (AMD EPYC, Intel Xeon).", "r²SCAN+rVV10 relaxation of a slab in our DFT code, 5 runs (72 to 192 atoms): 44 to 887 s each on 16 vCPUs (AMD EPYC, Intel Xeon).", "r²SCAN+rVV10 single point of a slab in our DFT code, 5 runs (72 to 192 atoms): 42 to 414 s each on 16 vCPUs (AMD EPYC, Intel Xeon)."]}